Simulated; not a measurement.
{"material": "amorphous Si₈₀Al₂₀ oxynitride with 10% N", "family": "silicate, aluminate and oxynitride glasses", "design": {"Al": 20, "Mg": 0, "Sr": 0, "La": 0, "Y": 0, "Sc": 0, "Ta": 0, "Ti": 0, "nitrogen": 10}, "nominal_atomic_percent": {"Si": 28.48, "Al": 7.12, "O": 57.97, "N": 6.44}, "method": "One small cell of this glass, which a learned potential quenched from the melt. r²SCAN in the DFT code relaxed the atoms without spin, in a cell whose volume the potential had set, and HSE06 was run on the result. A gap lies between a cell's highest filled and lowest empty levels at Γ, so tail and defect states count. The formation energy is from the elements' crystals and O₂ and N₂ molecules, with no correction. The quench is many orders of magnitude faster than any real melt's, and the glass has no hydrogen or pores, so a deposited film may be denser or lighter. This composition may crystallise, unmix or lose nitrogen when it is really melted.", "check_against_measurements": "None of these values has been checked against measurements.", "atoms_in_the_cell": {"Al": 7, "N": 5, "O": 47, "Si": 22}, "shows_crystalline_order": false, "formation_energy_ev_per_atom": -2.714, "r2scan_gap_ev": 4.345, "hse06_gap_ev": 5.337, "relaxation": {"converged": true, "steps": 6, "energy_change_ev": -0.072, "largest_force_left_ev_per_angstrom": 0.029}, "structure_from_the_learned_potential": {"cubic_cell_side_angstrom": 10.41, "positions_angstrom": {"Al": [[4.347, 8.323, 4.941], [6.282, 6.535, 6.76], [9.596, 9.897, 2.113], [6.1, 1.457, 6.743], [10.352, 2.904, 8.541], [6.707, 9.2, 3.251], [9.237, 2.63, 2.618]], "N": [[1.961, 10.106, 7.077], [4.656, 6.655, 0.212], [7.441, 0.52, 5.82], [7.476, 7.99, 6.769], [2.782, 8.52, 9.319]], "O": [[10.164, 0.075, 5.532], [9.086, 7.165, 8.958], [9.88, 6.803, 6.322], [7.367, 7.008, 0.494], [4.398, 1.225, 6.481], [3.351, 9.024, 3.65], [6.154, 10.259, 7.746], [2.074, 5.929, 10.195], [5.038, 9.714, 10.047], [6.335, 0.021, 2.124], [7.621, 9.204, 9.548], [2.698, 3.708, 1.214], [1.289, 3.557, 9.337], [6.796, 1.168, 10.133], [2.953, 10.121, 1.085], [7.36, 5.21, 6.926], [3.667, 5.87, 3.377], [10.345, 1.313, 7.942], [2.179, 3.242, 3.965], [1.856, 7.213, 7.09], [6.603, 2.792, 7.598], [2.376, 7.608, 1.783], [8.882, 3.73, 8.551], [6.082, 5.217, 1.748], [6.499, 4.702, 9.39], [8.689, 1.132, 1.612], [6.005, 7.754, 2.575], [1.209, 5.281, 2.576], [9.879, 9.125, 7.641], [3.797, 4.382, 5.61], [5.827, 4.237, 4.01], [5.929, 9.146, 4.894], [8.29, 4.072, 2.7], [3.254, 0.9, 8.934], [5.222, 6.611, 5.223], [9.055, 1.916, 4.151], [0.413, 2.794, 2.048], [1.515, 7.023, 4.465], [9.367, 8.662, 0.93], [4.0, 8.568, 6.615], [2.191, 2.442, 6.638], [1.244, 4.825, 5.953], [0.859, 9.766, 2.607], [8.492, 9.694, 3.606], [3.893, 4.322, 9.355], [5.045, 6.355, 7.969], [6.387, 2.59, 1.931]], "Si": [[9.068, 7.733, 7.41], [2.172, 6.449, 3.08], [2.457, 4.322, 10.109], [2.335, 3.661, 5.549], [8.435, 7.979, 10.224], [6.003, 6.752, 1.309], [0.273, 10.405, 7.075], [7.019, 1.228, 1.346], [1.001, 6.448, 5.949], [6.816, 9.453, 6.333], [6.4, 10.189, 9.383], [8.788, 0.515, 4.824], [5.062, 5.477, 9.31], [7.367, 4.103, 8.101], [1.649, 3.691, 2.467], [4.661, 5.221, 4.527], [2.662, 8.562, 7.526], [3.452, 10.011, 9.934], [2.997, 1.095, 7.262], [6.699, 4.043, 2.62], [2.374, 9.305, 2.378], [3.037, 7.195, 0.033]]}}, "structure_relaxed_by_dft": {"cubic_cell_side_angstrom": 10.41, "positions_angstrom": {"Al": [[4.362, 8.317, 4.941], [6.291, 6.538, 6.784], [9.594, 9.917, 2.097], [6.104, 1.477, 6.73], [10.314, 2.877, 8.582], [6.712, 9.219, 3.243], [9.238, 2.651, 2.625]], "N": [[1.959, 10.099, 7.075], [4.627, 6.639, 0.221], [7.469, 0.541, 5.819], [7.49, 7.999, 6.775], [2.784, 8.512, 9.32]], "O": [[10.175, 0.057, 5.527], [9.067, 7.15, 8.96], [9.879, 6.774, 6.338], [7.336, 7.045, 0.486], [4.402, 1.214, 6.444], [3.338, 9.019, 3.655], [6.152, 10.271, 7.728], [2.044, 5.922, 10.185], [5.056, 9.675, 10.024], [6.36, 0.018, 2.09], [7.632, 9.207, 9.502], [2.699, 3.712, 1.217], [1.278, 3.52, 9.351], [6.792, 1.17, 10.116], [2.999, 10.097, 1.085], [7.37, 5.215, 6.97], [3.658, 5.879, 3.408], [10.322, 1.305, 7.933], [2.171, 3.252, 3.968], [1.855, 7.199, 7.1], [6.57, 2.815, 7.595], [2.375, 7.61, 1.784], [8.855, 3.715, 8.619], [6.081, 5.238, 1.76], [6.473, 4.695, 9.414], [8.691, 1.167, 1.606], [5.977, 7.778, 2.582], [1.212, 5.286, 2.58], [9.904, 9.103, 7.646], [3.815, 4.371, 5.623], [5.826, 4.225, 4.006], [5.937, 9.155, 4.906], [8.285, 4.086, 2.711], [3.292, 0.879, 8.914], [5.225, 6.602, 5.239], [9.097, 1.916, 4.149], [0.412, 2.816, 2.035], [1.508, 7.018, 4.477], [9.353, 8.681, 0.921], [3.989, 8.56, 6.615], [2.206, 2.436, 6.641], [1.258, 4.819, 5.956], [0.875, 9.792, 2.58], [8.497, 9.716, 3.589], [3.862, 4.327, 9.324], [5.047, 6.36, 7.983], [6.384, 2.605, 1.908]], "Si": [[9.074, 7.722, 7.418], [2.169, 6.447, 3.098], [2.444, 4.308, 10.11], [2.353, 3.656, 5.553], [8.425, 7.99, 10.211], [5.981, 6.772, 1.311], [0.267, 10.398, 7.068], [7.018, 1.244, 1.323], [1.001, 6.434, 5.961], [6.848, 9.47, 6.338], [6.412, 10.193, 9.364], [8.806, 0.522, 4.813], [5.046, 5.466, 9.311], [7.356, 4.103, 8.14], [1.645, 3.699, 2.466], [4.668, 5.215, 4.537], [2.651, 8.549, 7.528], [3.476, 9.998, 9.924], [3.011, 1.078, 7.24], [6.697, 4.048, 2.608], [2.384, 9.298, 2.37], [3.015, 7.179, 0.035]]}}, "run_times": ["a learned potential's quench at 7 K/ps in LAMMPS, 4 melts to a run, 4 runs (399 atoms): 3,912 to 4,726 s each on 4 vCPUs (AMD EPYC).", "a learned potential's quench of 6 small cells in LAMMPS (79 atoms): 247 s on 4 vCPUs (AMD EPYC).", "r²SCAN relaxation, 6 runs (79 to 81 atoms): 22 to 45 s each on 16 vCPUs (AMD EPYC, Intel Xeon).", "r²SCAN single point, 6 runs (79 to 81 atoms): 5 to 18 s each on 16 vCPUs (AMD EPYC, Intel Xeon).", "HSE06 single point, 6 runs (79 to 81 atoms): 12 to 35 s each on 16 vCPUs (AMD EPYC, Intel Xeon)."]}